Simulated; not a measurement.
{"title": "Ga dissolved in ordered Ta₄N₃", "series": ["Ga in conducting nitrides, between the sites", "Ga in conducting nitrides, on a metal's site", "Ga in conducting nitrides, on a non-metal's site", "Guests in ordered Ta₄N₃, between the sites", "Guests in ordered Ta₄N₃, on the N site", "Guests in ordered Ta₄N₃, on the Ta site"], "method": "Plane-wave PAW DFT in our DFT code, in a neutral periodic cell of the ideal crystal, of fixed size, at 0 K, with no zero-point energy or spin–orbit coupling. The learned potentials PET-MAD-S 1.6 and PET-OMat-S 1.0 proposed starting structures, and give none of the values. r²SCAN relaxed them with quicker settings: a 2×2×2 k-mesh, a smearing of 0.2 eV, coarser grids, larger cores for a host's late metals, and plane waves that fade out around 390 eV. r²SCAN's energies are single points at those structures, on a 6×6×6 mesh (interpolated from a coarser one) with that cutoff at 510 eV and a search for lower electronic and magnetic states, and are extrapolated from a smearing of 0.1 eV to none. PBEsol, RPBE and optB86b-vdW gave single points on the coarse mesh, with spin only where r²SCAN has moments and with those structures stretched to each one's own lattice, and take r²SCAN's correction for the mesh. Tantalum has 13 valence electrons.", "definitions": "A solution energy is that of putting one guest atom in the crystal, and is positive where that costs energy. The guest comes from orthorhombic (α) Ga. A removed host atom joins its own pure element (body-centred cubic Ta; N₂ gas), so energies for different sites aren't for one equilibrium. A relaxation volume is by how much the defect would swell the crystal at a fixed shape (which the bulk modulus also assumes), from the cell's pressure. The strain energy is roughly what that swelling would take off the solution energy, and hasn't been taken off.", "known_errors": "These solution energies haven't been checked against measurements. In tests, a final mesh 1.6 times as dense moved 9 solution energies by 0.03 eV on average (0.9% of their size, and 0.06 eV at most). Cells of twice the size moved 15 solution energies by 0.05 eV on average (1.4% of their size, and 0.19 eV at most). VASP in our DFT code's place moved 9 solution energies by 0.01 eV on average (0.3% of their size, and 0.03 eV at most).", "host": {"name": "ordered Ta₄N₃", "structure": "Nb₄N₃ type, which is rock salt with ordered vacancies on a quarter of the nitrogen sites", "space_group": "I4/mmm (139)", "r²SCAN lattice constants, Å": [4.381, 4.381, 8.578], "r²SCAN bulk modulus, GPa": 324, "supercell": "112 sites, at least 12.26 Å from their images", "formation energy, eV per atom": {"r²SCAN": -1.06, "PBEsol": -1.1, "RPBE": -0.75, "optB86b-vdW": -1.09}, "r²SCAN mean Bader charges, e": {"Ta": 1.41, "N": -1.89}}, "sites": {"on the Ta site": {"solution energy, eV": {"against pure Ta": {"r²SCAN": 2.22, "PBEsol": 2.45, "RPBE": 2.03, "optB86b-vdW": 2.31}}, "agreement": "r²SCAN, PBEsol, RPBE and optB86b-vdW put it from 2.03 to 2.45 eV, a spread of 19% of r²SCAN's value.", "in r²SCAN": {"guest's nearest atoms' distances, Å": {"Ta": [2.51, 2.51, 2.51, 2.51, 2.92], "N": [2.54, 2.54, 2.54, 2.54, 3.26, 3.26, 3.26, 3.26]}, "guest's Bader charge, e": 0.03, "guest's Bader volume, Å³": 13.3, "guest's moment, μB": 0.0, "relaxation volume, Å³": 3.2, "those distances in the perfect crystal, Å": {"N": [2.2, 2.2, 2.2, 2.2, 2.3]}, "guest's distance from the site, Å": 1.06, "largest move of a host atom, Å": 0.14, "strain energy of the fixed cell, eV": 0.01, "atoms around the guest (x y z from it, Å)": "Ta 2.33 0.00 -0.93; Ta 0.00 -2.33 -0.93; Ta 0.00 2.33 -0.93; Ta -2.33 0.00 -0.93; N 0.00 2.22 1.24; N 2.22 0.00 1.24; N 0.00 -2.22 1.24; N -2.22 0.00 1.24; Ta 0.00 0.00 -2.92; N 2.20 2.20 -0.94; N 2.20 -2.20 -0.94; N -2.20 2.20 -0.94; N -2.20 -2.20 -0.94; Ta 2.17 2.17 1.36; Ta 2.17 -2.17 1.36; Ta -2.17 -2.17 1.36; Ta -2.17 2.17 1.36; N 0.00 0.00 3.46", "each Wyckoff site's energy over the lowest, with the quicker settings, eV": [["4c", 0.67], ["4e", 0.0]]}}, "on the N site": {"solution energy, eV": {"against pure N": {"r²SCAN": 6.53, "PBEsol": 6.7, "RPBE": 5.86, "optB86b-vdW": 6.58}}, "agreement": "r²SCAN, PBEsol, RPBE and optB86b-vdW put it from 5.86 to 6.70 eV, a spread of 13% of r²SCAN's value.", "in r²SCAN": {"guest's nearest atoms' distances, Å": {"Ta": [2.4, 2.4, 2.4, 2.4, 2.44, 2.44], "N": [3.11, 3.11, 3.11, 3.11, 3.11, 3.11, 3.11, 3.11]}, "guest's Bader charge, e": -1.27, "guest's Bader volume, Å³": 15.4, "guest's moment, μB": 0.0, "relaxation volume, Å³": 13.4, "those distances in the perfect crystal, Å": {"Ta": [2.19, 2.19, 2.19, 2.19, 2.3, 2.3]}, "guest's distance from the site, Å": 0.0, "largest move of a host atom, Å": 0.21, "strain energy of the fixed cell, eV": 0.14, "atoms around the guest (x y z from it, Å)": "Ta -2.40 0.00 0.00; Ta 0.00 2.40 0.00; Ta 0.00 -2.40 0.00; Ta 2.40 0.00 0.00; Ta 0.00 0.00 2.44; Ta 0.00 0.00 -2.44; N -2.22 0.00 -2.18; N 2.22 0.00 2.18; N 2.22 0.00 -2.18; N 0.00 -2.22 -2.18; N 0.00 2.22 2.18; N -2.22 0.00 2.18; N 0.00 -2.22 2.18; N 0.00 2.22 -2.18", "each Wyckoff site's energy over the lowest, with the quicker settings, eV": [["2a", 0.0], ["4d", 1.22]]}}, "added, as an interstitial": {"solution energy, eV": {"r²SCAN": 4.64, "PBEsol": 4.36, "RPBE": 4.55, "optB86b-vdW": 4.35}, "agreement": "r²SCAN, PBEsol, RPBE and optB86b-vdW put it from 4.35 to 4.64 eV, a spread of 6% of r²SCAN's value.", "in r²SCAN": {"form": "The guest lies off the sites, 1.99 Å from the nearest.", "guest's nearest atoms' distances, Å": {"Ta": [2.35, 2.35, 2.41, 2.41, 2.41, 2.41]}, "guest's Bader charge, e": -1.03, "guest's Bader volume, Å³": 14.4, "guest's moment, μB": 0.0, "relaxation volume, Å³": 14.2, "atoms around the guest (x y z from it, Å)": "Ta 0.00 -0.01 -2.35; Ta 0.02 -0.02 2.35; Ta -2.41 0.00 0.00; Ta 0.00 2.41 0.00; Ta 0.00 -2.41 0.00; Ta 2.41 0.00 0.00; N -2.20 0.00 2.15; N 0.00 2.20 2.15; N -2.21 0.00 -2.15; N 0.00 2.21 -2.15; N 2.22 0.00 -2.15; N 0.00 -2.22 -2.15; N 0.00 -2.22 2.15; N 2.22 0.00 2.15; N -2.19 2.19 0.00; N -2.19 -2.20 0.00; N 2.20 2.19 0.00; N 2.20 -2.20 0.00", "strain energy of the fixed cell, eV": 0.15}}}, "notes_on_the_results": {"doubts": ["In r²SCAN this ideal crystal would gain by forming vacancies at any chemical potentials, so a real one probably differs from it, and nothing is given for an equilibrium."]}, "run_times": ["r²SCAN relaxation of the perfect supercell, in our DFT code (112 atoms): 73 s on 16 vCPUs (AMD EPYC).", "r²SCAN single points at the full cutoff, on the fine mesh with a search for lower electronic states, and on the coarse mesh, in our DFT code (112 atoms): 1,028 s on 16 vCPUs (AMD EPYC).", "single points in PBEsol, RPBE, optB86b-vdW, in our DFT code (112 atoms): 108 s on 8 vCPUs (AMD EPYC).", "relaxations of a reference crystal or molecule in each functional, in our DFT code, 8 runs (1 to 8 atoms): 5 to 128 s each on 8 vCPUs (AMD EPYC).", "a search for single sites' forms with the learned potential PET-MAD-S 1.6, which only proposes structures, 2 runs (112 atoms): 245 to 271 s each on 4 vCPUs (AMD EPYC).", "r²SCAN relaxations of one site, in our DFT code, 2 runs (112 atoms): 359 to 376 s each on 8 vCPUs (AMD EPYC 9755).", "r²SCAN single points at the full cutoff, on the fine mesh with a search for lower electronic states, and on the coarse mesh, in our DFT code, 5 runs (112 to 113 atoms): 44 to 58 s each on one H100.", "single points in PBEsol, RPBE, optB86b-vdW, in our DFT code, 3 runs (112 to 113 atoms): 10 to 25 s each on one H100.", "a search for forms and paths with the learned potential PET-MAD-S 1.6, which only proposes structures, 2 runs (113 atoms): 4,075 to 5,928 s each on 8 vCPUs (AMD EPYC).", "a stretch of the search for the lowest path, which is many r²SCAN relaxations and elastic bands, in our DFT code, 3 runs (113 atoms): 389 to 1,037 s each on one H100.", "a search for forms and paths with the learned potential PET-OMat-S 1.0, which only proposes structures (113 atoms): 5,848 s on 8 vCPUs (AMD EPYC)."]}